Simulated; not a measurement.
{"material": "P6₃cm YInO₃(10-10) on Pn-3m Cu₂O(110)", "family": "junctions of semiconductors and insulators", "design": {"substrate": "Cu2O", "film": "YInO3", "fit": 1}, "method": "One abrupt interface between two stoichiometric slabs in vacuum, at 0 K, with the film strained to the substrate. Indices are on the axes of each space group's standard setting. Each crystal was relaxed beforehand in r²SCAN+rVV10 in VASP. The learned potential PET-MAD ranked its faces and endings, and with D3 chose the arrangement, and but for magnetic metals and some other magnets set the film's thinning and inner displacements and each slab's far face, which DFT holds as they are. r²SCAN+rVV10 in our DFT code (PAW, 480 eV, dipole correction) relaxed up to 6 Å on each side of the interface, and the same atoms of each slab alone, for up to three pairs of endings. The values are those of the pair with the highest work of separation less the cost of its two cuts, which is the potential's less what the bare slabs gain in DFT. Band edges are those of the unstrained bulk crystals in HSE06, plus any spin–orbit shift from r²SCAN in VASP, lined up by the atoms' potentials in each slab's middle, and followed to the interface along any field there.", "check_against_measurements": {"summary": "The valence offsets were compared with published measurements on 103 pairs, whatever face was measured, and the conduction offsets on 40, many of them derived from measured gaps. They were 0.91 and 0.93 eV off (root mean square). Half of the valence offsets were within 0.38 eV, but 19 missed by over 1 eV, and the worst by 3.9 eV. Sorted afterwards, those with a face that is said to be made neutral by a partly filled plane, or with a warning of a field, did no better than predicting no change, and those with a gap of over 6 eV were about 1.2 eV off. The work and the dipole are unchecked. About a fifth of the library was added after this comparison: most of its magnets, ordered alloys and semimetals, every crystal of over 24 atoms, and those with Pr, Nd or a noble gas.", "properties": {"valence offset": {"bar": "missed, with a mean error in a change of 0.92 eV, against a bar of 0.35 and 1.76 for predicting no change", "least_change_taken_as_resolved": "0.95 eV"}, "conduction offset": {"bar": "missed, with a mean error in a change of 0.70 eV, against a bar of 0.35 and 1.42 for predicting no change", "least_change_taken_as_resolved": "0.95 eV"}}}, "warnings": ["Only those faces of YInO₃ that have small cells were tried, so it may have one of lower energy.", "Nothing tests how far the two crystals would react in time, or whether this interface could be grown. Other faces, endings or oxygen contents can give very different values."], "caution": "Some of these results are doubtful; see the notes after them.", "substrate": {"formula": "Cu2O", "space_group": "Pn-3m", "lattice_lengths_A": [4.24, 4.24, 4.24], "face": "(110)", "cells_in_the_ending": 1, "outer_planes_before_relaxing": "Cu, Cu₂O₂ at 1.5 Å, Cu₂ at 3.0 Å (the cut goes through a plane of Cu₂, and leaves it partly filled, with Cu)", "on_the_relaxed_bare_face": "each element's outermost atom lies at a depth of 0.0 Å for Cu and 0.3 Å for O", "hse06_gap_eV": 1.95, "r2scan_rvv10_gap_without_spin_orbit_coupling_eV": 0.79, "spin_orbit_coupling_included": true, "bare_ionisation_energy_eV": 5.38, "bare_electron_affinity_eV": 3.42}, "film": {"formula": "YInO3", "space_group": "P6_3cm", "lattice_lengths_A": [6.275, 6.275, 12.263], "face": "(10-10)", "cells_in_the_ending": 1, "outer_planes_before_relaxing": "Y₂In₂O₄, O₂ at 0.3 Å, Y₂In₂O₆ at 2.0 Å", "on_the_relaxed_bare_face": "each element's outermost atom lies at a depth of 0.0 Å for O, 0.2 Å for In and 0.3 Å for Y", "note": "The lattice lengths are the unstrained crystal's, and the bare levels the strained film's.", "hse06_gap_eV": 3.57, "r2scan_rvv10_gap_without_spin_orbit_coupling_eV": 2.59, "spin_orbit_coupling_included": true, "bare_ionisation_energy_eV": 6.43, "bare_electron_affinity_eV": 2.85}, "fit": "1 cell of YInO₃(10-10) on 3 of Cu₂O(110), with [1-210] along [1-10], in 76.3 Å² and 264 atoms; the film is strained by +3.7% and −4.5% in the plane and +0.9% along its normal", "values": {"valence_offset_eV": -1.59, "conduction_offset_eV": 0.03, "work_of_separation_J_per_m2": 1.6, "shortest_distance_across_A": 1.84, "interface_dipole_eV": -0.54, "alignment": "between types I and II, as the two conduction edges are nearly level"}, "standard_errors": {"work_of_separation_J_per_m2": 0.01, "interface_dipole_eV": 0.01}, "definitions": {"valence_offset_eV": "The film's valence edge less the substrate's.", "conduction_offset_eV": "The film's conduction edge less the substrate's.", "work_of_separation_J_per_m2": "The energy to part the interface into two relaxed slabs, with the film still strained.", "shortest_distance_across_A": "The shortest distance between an atom of the substrate and one of the film.", "interface_dipole_eV": "How far joining raises the film's levels against the substrate's, from where a common vacuum level puts them.", "standard_errors": "Rough allowances for tied endings, a field in a slab, charge in r²SCAN's bands or a semimetal's gap on the k-mesh. They aren't statistical, and leave out the method's own error."}, "search": ["the learned potential PET-MAD, with D3's dispersion, relaxed 48 placings of 3 pairs of endings, and has a work of separation of 1.65 J/m² for this one", "Cu₂O ends, before relaxing and in one cell of its face, in Cu, Cu₂O₂ at 1.5 Å, Cu₂ at 3.0 Å (the cut goes through a plane of Cu₂, and leaves it partly filled, with Cu)", "YInO₃ ends, before relaxing and in one cell of its face, in Y₂In₂O₄, O₂ at 0.3 Å, Y₂In₂O₆ at 2.0 Å"], "other_endings": ["in the same DFT with YInO₃ ending in Y₂In₂O₆, Y₂In₂O₄ at 1.8 Å, O₂ at 2.0 Å, which ranks 0.01 J/m² behind: valence offset −1.59 eV, conduction offset +0.03 eV, dipole −0.56 eV and work of separation 1.58 J/m², with a bare ionisation energy of 6.41 eV for YInO₃ and O–Cu nearest across (its joined cell's furthest atom, of Cu, moved 1.54 Å; less sure, for a rearranged joined cell and a rearranged bare slab)", "in the same DFT with YInO₃ ending in Y₂In₂O₄, O₂ at 0.3 Å, Y₂In₂O₄ at 1.9 Å, O₂ at 2.1 Å, which ranks 0.05 J/m² behind: valence offset −1.73 eV, conduction offset −0.11 eV, dipole −0.70 eV and work of separation 1.54 J/m², with a bare ionisation energy of 6.41 eV for YInO₃ and O–Cu nearest across (its joined cell's furthest atom, of Cu, moved 0.89 Å; less sure, for a rearranged bare slab)", "another pair of endings ties with the first, in this ranking or in the potential's alone, so its values could have come first"], "bonding": "shortest distance across 1.84 Å (O–Cu, the film's atom first); contacts within 1.17 times their covalent radii and 0.7 Å of both atoms' shortest: O–Cu 6.6 per nm² at 1.84–2.25 Å, In–O 2.6 per nm² at 2.23–2.31 Å, Y–O 3.9 per nm² at 2.37–2.58 Å, Y–Cu 2.6 per nm² at 2.97–3.12 Å", "structure": {"cell_A": [[0.0, 5.996, 0.0], [-12.719, 0.0, 0.0], [0.0, 0.0, 57.6]], "symbols": "Cu Cu Cu O O Cu Cu Cu Cu O O Cu Cu Cu Cu O O Cu Cu Cu Cu O O Cu Cu Cu Cu O O Cu Cu Cu Cu O O Cu Cu Cu Cu O O Cu Cu Cu Cu O O Cu Cu Cu Cu O O Cu Cu Cu Cu O O Cu Cu Cu Cu O O Cu Cu Cu Cu O O Cu Cu Cu Cu O O Cu Cu Cu Cu O O Cu Cu Cu Cu O O Cu Cu Cu Cu O O Cu Cu Cu Cu O O Cu Cu Cu Cu O O Cu Cu Cu Cu O O Cu Cu Cu Cu O O Cu Cu Cu Cu O O Cu Cu Cu Cu O O Cu Cu Cu Cu O O Cu Cu Cu Cu O O Cu O O Y Y In In O O O O Y Y In In O O O O O O O O Y Y In In O O O O O O Y Y In In O O O O Y Y In In O O O O O O O O Y Y In In O O O O O O Y Y In In O O O O Y Y In In O O O O O O O O Y Y O O In In O O O O Y Y In In O O O O Y Y In In O O O O O O O O Y Y In In O O O O", "substrate_atoms": 144, "positions_from_the_learned_potential_A": [[-6.66, 3.0, 6.82], [-5.12, 4.6, 7.63], [-5.12, 1.41, 7.63], [-8.43, 3.0, 7.47], [-6.23, 0.0, 7.5], [-7.34, 0.0, 8.95], [-7.56, 3.0, 9.13], [-5.24, 1.52, 10.49], [-5.24, 4.49, 10.48], [-8.43, 0.01, 10.45], [-6.33, 3.0, 10.51], [-7.42, 3.0, 11.97], [-7.42, 0.0, 11.97], [-5.3, 4.5, 13.47], [-5.3, 1.5, 13.47], [-8.48, 3.0, 13.47], [-6.36, 0.0, 13.47], [-7.42, 0.0, 14.97], [-7.42, 3.0, 14.97], [-5.3, 1.5, 16.47], [-5.3, 4.5, 16.47], [-8.48, 0.0, 16.47], [-6.36, 3.0, 16.47], [-7.42, 3.0, 17.96], [-7.42, 0.0, 17.96], [-5.3, 4.5, 19.46], [-5.3, 1.5, 19.46], [-8.48, 3.0, 19.46], [-6.36, 0.0, 19.46], [-7.42, 0.0, 20.96], [-7.42, 3.0, 20.96], [-5.3, 1.5, 22.46], [-5.3, 4.5, 22.46], [-8.48, 0.0, 22.46], [-6.36, 3.0, 22.46], [-7.42, 3.0, 23.96], [-7.42, 0.0, 23.96], [-5.17, 4.67, 25.4], [-5.24, 1.69, 25.39], [-8.52, 2.89, 25.4], [-6.24, 0.16, 25.33], [-7.4, 5.94, 26.73], [-7.4, 3.11, 26.84], [-5.43, 1.88, 27.99], [-5.35, 5.02, 28.14], [-8.42, 5.61, 28.22], [-6.36, 3.47, 28.31], [-7.28, 0.53, 29.34], [-2.42, 3.0, 6.82], [-0.88, 4.6, 7.63], [-0.88, 1.41, 7.63], [-4.19, 3.0, 7.47], [-1.99, 0.0, 7.5], [-3.1, 0.0, 8.95], [-3.32, 3.0, 9.13], [-1.0, 1.52, 10.49], [-1.0, 4.49, 10.48], [-4.19, 0.01, 10.45], [-2.09, 3.0, 10.51], [-3.18, 3.0, 11.97], [-3.18, 0.0, 11.97], [-1.06, 4.5, 13.47], [-1.06, 1.5, 13.47], [-4.24, 3.0, 13.47], [-2.12, 0.0, 13.47], [-3.18, 0.0, 14.97], [-3.18, 3.0, 14.97], [-1.06, 1.5, 16.47], [-1.06, 4.5, 16.47], [-4.24, 0.0, 16.47], [-2.12, 3.0, 16.47], [-3.18, 3.0, 17.96], [-3.18, 0.0, 17.96], [-1.06, 4.5, 19.46], [-1.06, 1.5, 19.46], [-4.24, 3.0, 19.46], [-2.12, 0.0, 19.46], [-3.18, 0.0, 20.96], [-3.18, 3.0, 20.96], [-1.06, 1.5, 22.46], [-1.06, 4.5, 22.46], [-4.24, 0.0, 22.46], [-2.12, 3.0, 22.46], [-3.18, 3.0, 23.96], [-3.18, 0.0, 23.96], [-1.08, 4.45, 25.48], [-1.04, 1.45, 25.49], [-4.14, 3.16, 25.51], [-2.14, 5.96, 25.49], [-3.19, 0.18, 27.01], [-3.21, 3.0, 27.1], [-1.13, 1.48, 28.19], [-1.18, 4.18, 28.24], [-4.27, 0.51, 28.47], [-2.35, 2.8, 28.73], [-3.3, 4.54, 29.43], [-10.9, 3.0, 6.82], [-9.35, 4.6, 7.63], [-9.36, 1.41, 7.63], [-12.67, 3.0, 7.47], [-10.47, 0.0, 7.5], [-11.58, 0.0, 8.95], [-11.8, 3.0, 9.13], [-9.48, 1.52, 10.49], [-9.48, 4.49, 10.48], [-12.67, 0.01, 10.45], [-10.57, 3.0, 10.51], [-11.66, 3.0, 11.97], [-11.66, 0.0, 11.97], [-9.54, 4.5, 13.47], [-9.54, 1.5, 13.47], [0.0, 3.0, 13.47], [-10.6, 0.0, 13.47], [-11.66, 0.0, 14.97], [-11.66, 3.0, 14.97], [-9.54, 1.5, 16.47], [-9.54, 4.5, 16.47], [0.0, 0.0, 16.47], [-10.6, 3.0, 16.47], [-11.66, 3.0, 17.96], [-11.66, 0.0, 17.96], [-9.54, 4.5, 19.46], [-9.54, 1.5, 19.46], [0.0, 3.0, 19.46], [-10.6, 0.0, 19.46], [-11.66, 0.0, 20.96], [-11.66, 3.0, 20.96], [-9.54, 1.5, 22.46], [-9.54, 4.5, 22.46], [0.0, 0.0, 22.46], [-10.6, 3.0, 22.46], [-11.66, 3.0, 23.96], [-11.66, 0.0, 23.96], [-9.58, 4.39, 25.4], [-9.53, 1.36, 25.37], [-12.7, 2.97, 25.49], [-10.64, 5.89, 25.47], [-11.9, 5.91, 26.83], [-11.7, 2.79, 27.06], [-9.54, 1.07, 27.98], [-9.24, 3.91, 28.39], [-0.24, 5.8, 28.36], [-10.54, 2.54, 28.46], [-11.05, 5.23, 28.96], [-8.72, 0.45, 50.78], [-2.36, 3.05, 50.78], [-3.85, 4.67, 50.5], [-10.21, 4.82, 50.49], [-6.68, 0.5, 50.6], [-0.32, 2.99, 50.6], [-6.18, 4.47, 50.78], [-12.54, 5.02, 50.78], [-4.65, 0.8, 50.51], [-11.0, 2.69, 50.51], [-9.6, 1.75, 48.9], [-3.24, 1.74, 48.9], [-0.36, 5.79, 48.94], [-6.72, 3.69, 48.94], [-0.78, 1.83, 48.86], [-7.14, 1.67, 48.86], [-10.89, 5.92, 48.79], [-4.53, 3.57, 48.79], [-2.52, 5.57, 48.92], [-8.87, 3.93, 48.91], [-10.92, 2.66, 47.19], [-4.56, 0.84, 47.19], [-10.08, 4.76, 47.0], [-3.72, 4.73, 47.0], [-0.36, 2.77, 47.04], [-6.72, 0.72, 47.04], [-0.04, 4.84, 47.08], [-6.4, 4.65, 47.08], [-2.48, 2.8, 46.87], [-8.84, 0.69, 46.87], [-8.84, 3.66, 45.38], [-2.48, 5.79, 45.38], [-3.73, 1.74, 45.22], [-10.09, 1.76, 45.22], [-6.72, 3.74, 45.22], [-0.36, 5.74, 45.22], [-6.36, 1.69, 45.22], [-0.01, 1.8, 45.22], [-4.56, 3.86, 45.07], [-10.93, 5.65, 45.07], [-9.61, 4.74, 43.39], [-3.25, 4.74, 43.39], [-0.35, 2.73, 43.39], [-6.71, 0.74, 43.39], [-0.76, 4.78, 43.39], [-7.12, 4.67, 43.39], [-10.92, 2.9, 43.39], [-4.56, 0.61, 43.39], [-2.48, 2.54, 43.39], [-8.83, 0.92, 43.39], [-10.93, 5.65, 41.72], [-4.56, 3.86, 41.72], [-10.1, 1.76, 41.56], [-3.73, 1.74, 41.56], [-0.36, 5.74, 41.57], [-6.72, 3.74, 41.56], [-0.0, 1.8, 41.56], [-6.36, 1.69, 41.56], [-2.48, 5.79, 41.41], [-8.84, 3.66, 41.41], [-8.84, 0.67, 39.9], [-2.48, 2.8, 39.89], [-3.73, 4.74, 39.74], [-10.09, 4.76, 39.74], [-6.72, 0.74, 39.74], [-0.36, 2.74, 39.73], [-6.36, 4.69, 39.74], [-0.01, 4.8, 39.74], [-4.56, 0.86, 39.58], [-10.93, 2.65, 39.58], [-9.61, 1.74, 37.91], [-3.25, 1.75, 37.91], [-0.35, 5.73, 37.91], [-6.71, 3.73, 37.91], [-0.76, 1.78, 37.91], [-7.12, 1.68, 37.91], [-10.92, 5.9, 37.91], [-4.56, 3.61, 37.91], [-2.48, 5.54, 37.91], [-8.83, 3.92, 37.91], [-10.93, 2.65, 36.23], [-4.56, 0.86, 36.23], [-10.1, 4.76, 36.08], [-3.73, 4.74, 36.08], [-0.0, 4.8, 36.08], [-6.36, 4.69, 36.08], [-0.36, 2.74, 36.08], [-6.72, 0.74, 36.08], [-2.48, 2.8, 35.92], [-8.84, 0.67, 35.92], [-8.82, 3.69, 34.41], [-2.48, 5.81, 34.41], [-3.73, 1.73, 34.27], [-10.08, 1.76, 34.29], [-6.71, 3.74, 34.25], [-0.34, 5.76, 34.27], [-6.38, 1.67, 34.23], [-0.04, 1.82, 34.23], [-4.56, 3.84, 34.11], [-10.91, 5.66, 34.1], [-9.55, 4.75, 32.44], [-3.26, 4.73, 32.49], [-0.38, 2.77, 32.39], [-6.72, 0.7, 32.42], [-0.77, 4.81, 32.46], [-7.09, 4.65, 32.39], [-10.91, 2.95, 32.51], [-4.55, 0.59, 32.43], [-2.52, 2.55, 32.36], [-8.86, 0.94, 32.39], [-10.96, 5.64, 30.83], [-4.61, 3.79, 30.78], [-10.27, 1.86, 30.76], [-3.79, 1.66, 30.63], [-0.36, 5.9, 30.7], [-6.7, 3.63, 30.51], [-12.61, 1.91, 30.59], [-6.28, 1.52, 30.53], [-2.43, 5.89, 30.59], [-8.77, 3.52, 30.52]], "relaxed_positions_A": [[-6.66, 3.0, 6.82], [-5.12, 4.6, 7.63], [-5.12, 1.41, 7.63], [-8.43, 3.0, 7.47], [-6.23, 0.0, 7.5], [-7.34, 0.0, 8.95], [-7.56, 3.0, 9.13], [-5.24, 1.52, 10.49], [-5.24, 4.49, 10.48], [-8.43, 0.01, 10.45], [-6.33, 3.0, 10.51], [-7.42, 3.0, 11.97], [-7.42, 0.0, 11.97], [-5.3, 4.5, 13.47], [-5.3, 1.5, 13.47], [-8.48, 3.0, 13.47], [-6.36, 0.0, 13.47], [-7.42, 0.0, 14.97], [-7.42, 3.0, 14.97], [-5.3, 1.5, 16.47], [-5.3, 4.5, 16.47], [-8.48, 0.0, 16.47], [-6.36, 3.0, 16.47], [-7.42, 3.0, 17.96], [-7.42, 0.0, 17.96], [-5.3, 4.5, 19.46], [-5.3, 1.5, 19.46], [-8.48, 3.0, 19.46], [-6.36, 0.0, 19.46], [-7.42, 0.0, 20.96], [-7.42, 3.0, 20.96], [-5.3, 1.5, 22.46], [-5.3, 4.5, 22.46], [-8.48, 0.0, 22.46], [-6.36, 3.0, 22.46], [-7.42, 3.0, 23.96], [-7.42, 0.0, 23.96], [-5.16, 4.65, 25.4], [-5.22, 1.7, 25.39], [-8.53, 2.89, 25.4], [-6.22, 0.16, 25.31], [-7.39, 5.95, 26.72], [-7.39, 3.09, 26.83], [-5.45, 1.85, 27.99], [-5.37, 5.01, 28.13], [-8.4, 5.55, 28.21], [-6.37, 3.45, 28.3], [-7.3, 0.49, 29.36], [-2.42, 3.0, 6.82], [-0.88, 4.6, 7.63], [-0.88, 1.41, 7.63], [-4.19, 3.0, 7.47], [-1.99, 0.0, 7.5], [-3.1, 0.0, 8.95], [-3.32, 3.0, 9.13], [-1.0, 1.52, 10.49], [-1.0, 4.49, 10.48], [-4.19, 0.01, 10.45], [-2.09, 3.0, 10.51], [-3.18, 3.0, 11.97], [-3.18, 0.0, 11.97], [-1.06, 4.5, 13.47], [-1.06, 1.5, 13.47], [-4.24, 3.0, 13.47], [-2.12, 0.0, 13.47], [-3.18, 0.0, 14.97], [-3.18, 3.0, 14.97], [-1.06, 1.5, 16.47], [-1.06, 4.5, 16.47], [-4.24, 0.0, 16.47], [-2.12, 3.0, 16.47], [-3.18, 3.0, 17.96], [-3.18, 0.0, 17.96], [-1.06, 4.5, 19.46], [-1.06, 1.5, 19.46], [-4.24, 3.0, 19.46], [-2.12, 0.0, 19.46], [-3.18, 0.0, 20.96], [-3.18, 3.0, 20.96], [-1.06, 1.5, 22.46], [-1.06, 4.5, 22.46], [-4.24, 0.0, 22.46], [-2.12, 3.0, 22.46], [-3.18, 3.0, 23.96], [-3.18, 0.0, 23.96], [-1.07, 4.46, 25.49], [-1.04, 1.47, 25.51], [-4.1, 3.16, 25.53], [-2.14, 5.97, 25.49], [-3.18, 0.16, 27.02], [-3.21, 3.03, 27.17], [-1.11, 1.51, 28.2], [-1.18, 4.19, 28.32], [-4.28, 0.48, 28.48], [-2.35, 2.8, 28.8], [-3.35, 4.58, 29.39], [-10.9, 3.0, 6.82], [-9.35, 4.6, 7.63], [-9.36, 1.41, 7.63], [-12.67, 3.0, 7.47], [-10.47, 0.0, 7.5], [-11.58, 0.0, 8.95], [-11.8, 3.0, 9.13], [-9.48, 1.52, 10.49], [-9.48, 4.49, 10.48], [-12.67, 0.01, 10.45], [-10.57, 3.0, 10.51], [-11.66, 3.0, 11.97], [-11.66, 0.0, 11.97], [-9.54, 4.5, 13.47], [-9.54, 1.5, 13.47], [0.0, 3.0, 13.47], [-10.6, 0.0, 13.47], [-11.66, 0.0, 14.97], [-11.66, 3.0, 14.97], [-9.54, 1.5, 16.47], [-9.54, 4.5, 16.47], [0.0, 0.0, 16.47], [-10.6, 3.0, 16.47], [-11.66, 3.0, 17.96], [-11.66, 0.0, 17.96], [-9.54, 4.5, 19.46], [-9.54, 1.5, 19.46], [0.0, 3.0, 19.46], [-10.6, 0.0, 19.46], [-11.66, 0.0, 20.96], [-11.66, 3.0, 20.96], [-9.54, 1.5, 22.46], [-9.54, 4.5, 22.46], [0.0, 0.0, 22.46], [-10.6, 3.0, 22.46], [-11.66, 3.0, 23.96], [-11.66, 0.0, 23.96], [-9.59, 4.38, 25.42], [-9.55, 1.36, 25.38], [-12.68, 2.99, 25.5], [-10.65, 5.89, 25.48], [-11.89, 5.91, 26.86], [-11.68, 2.81, 27.08], [-9.55, 0.98, 28.01], [-9.24, 3.86, 28.38], [-0.25, 5.8, 28.38], [-10.52, 2.47, 28.47], [-11.08, 5.1, 28.98], [-8.72, 0.45, 50.78], [-2.36, 3.05, 50.78], [-3.85, 4.67, 50.5], [-10.21, 4.82, 50.49], [-6.68, 0.5, 50.6], [-0.32, 3.0, 50.6], [-6.18, 4.47, 50.78], [-12.54, 5.02, 50.78], [-4.65, 0.8, 50.51], [-11.01, 2.69, 50.51], [-9.6, 1.76, 48.9], [-3.24, 1.74, 48.9], [-0.36, 5.8, 48.94], [-6.72, 3.7, 48.94], [-0.78, 1.83, 48.86], [-7.14, 1.67, 48.86], [-10.89, 5.93, 48.79], [-4.54, 3.57, 48.79], [-2.52, 5.57, 48.92], [-8.87, 3.93, 48.91], [-10.92, 2.66, 47.19], [-4.56, 0.84, 47.19], [-10.08, 4.77, 47.0], [-3.72, 4.73, 47.0], [-0.36, 2.77, 47.04], [-6.72, 0.73, 47.04], [-0.05, 4.84, 47.08], [-6.41, 4.65, 47.08], [-2.48, 2.81, 46.87], [-8.84, 0.69, 46.87], [-8.84, 3.67, 45.38], [-2.48, 5.8, 45.38], [-3.73, 1.74, 45.22], [-10.1, 1.76, 45.22], [-6.72, 3.74, 45.22], [-0.36, 5.74, 45.22], [-6.36, 1.69, 45.22], [-0.01, 1.8, 45.22], [-4.57, 3.86, 45.07], [-10.93, 5.65, 45.07], [-9.61, 4.74, 43.39], [-3.26, 4.75, 43.39], [-0.35, 2.73, 43.39], [-6.71, 0.74, 43.39], [-0.76, 4.78, 43.39], [-7.12, 4.68, 43.39], [-10.92, 2.9, 43.39], [-4.56, 0.61, 43.39], [-2.48, 2.54, 43.39], [-8.83, 0.92, 43.39], [-10.93, 5.65, 41.72], [-4.57, 3.86, 41.72], [-10.1, 1.76, 41.56], [-3.73, 1.74, 41.56], [-0.36, 5.74, 41.57], [-6.72, 3.74, 41.56], [-0.01, 1.8, 41.56], [-6.36, 1.69, 41.56], [-2.48, 5.8, 41.41], [-8.84, 3.67, 41.41], [-8.84, 0.67, 39.9], [-2.48, 2.8, 39.89], [-3.73, 4.74, 39.74], [-10.1, 4.76, 39.74], [-6.72, 0.74, 39.74], [-0.36, 2.74, 39.73], [-6.36, 4.69, 39.74], [-0.01, 4.8, 39.74], [-4.57, 0.86, 39.59], [-10.93, 2.65, 39.58], [-9.61, 1.74, 37.91], [-3.26, 1.75, 37.91], [-0.35, 5.73, 37.91], [-6.71, 3.74, 37.91], [-0.76, 1.79, 37.91], [-7.12, 1.68, 37.91], [-10.92, 5.9, 37.91], [-4.56, 3.61, 37.91], [-2.48, 5.54, 37.91], [-8.83, 3.92, 37.91], [-10.93, 2.65, 36.23], [-4.57, 0.87, 36.23], [-10.1, 4.76, 36.08], [-3.73, 4.74, 36.08], [-0.01, 4.8, 36.08], [-6.36, 4.69, 36.08], [-0.36, 2.74, 36.08], [-6.72, 0.74, 36.08], [-2.48, 2.8, 35.92], [-8.84, 0.67, 35.92], [-8.83, 3.69, 34.43], [-2.49, 5.81, 34.43], [-3.74, 1.73, 34.26], [-10.09, 1.77, 34.28], [-6.71, 3.73, 34.24], [-0.35, 5.76, 34.26], [-6.36, 1.67, 34.23], [-0.02, 1.83, 34.24], [-4.56, 3.84, 34.13], [-10.91, 5.66, 34.11], [-9.56, 4.74, 32.43], [-3.27, 4.73, 32.48], [-0.39, 2.78, 32.4], [-6.72, 0.71, 32.41], [-0.78, 4.82, 32.46], [-7.1, 4.65, 32.4], [-10.92, 2.96, 32.52], [-4.56, 0.6, 32.43], [-2.52, 2.55, 32.38], [-8.87, 0.94, 32.4], [-10.97, 5.64, 30.83], [-4.62, 3.78, 30.81], [-10.28, 1.86, 30.75], [-3.78, 1.67, 30.62], [-0.37, 5.91, 30.69], [-6.71, 3.63, 30.5], [-12.61, 1.92, 30.6], [-6.3, 1.51, 30.51], [-2.44, 5.89, 30.61], [-8.77, 3.52, 30.55]], "largest_force_eV_per_A": 0.05}, "notes_on_the_results": {"warnings": ["Cu₂O's bare levels, and so the dipole, are those of its partly filled plane, and may be far from a real surface's. So may the line-up, where the crystals hardly bond.", "The joined cell has rearranged, moving an atom of Cu in Cu₂O by 1.5 Å, and another search could end elsewhere.", "Alone, the slab of Cu₂O has rearranged, moving an atom of Cu by 2.0 Å. Its bare levels are that slab's, and the work is measured against it."]}, "run_times": ["structure search with the learned potential PET-MAD and D3 (264 atoms): 853 s on 16 vCPUs (AMD EPYC).", "r²SCAN+rVV10 potentials and edges of a bulk crystal in our DFT code, 2 runs (6 to 30 atoms): 6 to 14 s each on 16 vCPUs (AMD EPYC, Intel Xeon).", "HSE06 band edges of a bulk crystal in our DFT code (6 atoms): 9 s on 16 vCPUs (AMD EPYC).", "HSE06 band edges of a bulk crystal in our DFT code (30 atoms): 16 s on 60 vCPUs (AMD EPYC).", "r²SCAN+rVV10 relaxation of a slab in our DFT code, 8 runs (120 to 264 atoms): 165 to 4,591 s each on 16 vCPUs (AMD EPYC, Intel Xeon).", "r²SCAN+rVV10 single point of a slab in our DFT code, 7 runs (120 to 264 atoms): 60 to 1,037 s each on 16 vCPUs (AMD EPYC, Intel Xeon)."]}